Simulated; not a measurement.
{"formula": "YHf2Ga2", "space_group": "P4/mbm", "property": "orbital make-up of the electronic states", "method": {"name": "r²SCAN, with Löwdin's projections of the states", "program": "our DFT code", "known_error": "In our tests on 61 crystals, our DFT code and VASP agreed within 0.05 eV on a centre and 1 point on a share nine times in ten, but another choice of orbitals often changes a share by 10 to 60% of itself, and typically moves a centre by 0.1 eV, or by 0.3 for an early metal's d and 0.7 for a metal's p."}, "notes": ["Our DFT code projects the states on free atoms' orbitals, made orthogonal by Löwdin's method, and our own script averages over energy, so counts and shares are approximate.", "A shell's centre is the mean energy of the middle 80% of its filled states, over all its element's atoms, and its marks are the means around their 10% and 90% points. Its count includes its share of the bonds, so a formally empty shell has one too.", "Energies are from the Fermi level, and states are counted down to −17 eV. A shell may have gaps between its marks, so its centre is a mean and needn't be a level. Weight in a distant band can pull a mark far out, and the centre too.", "Densities of states are of both spins, and are converged to about 5%, except beside narrow peaks and in dips. Those at the Fermi level are averaged over about 0.1 eV, so beside a steep edge they take in its tail.", "The rest of the states lies in shells that aren't named, such as most elements' outer s, or in no orbital, as between the atoms. Most metals' empty p shells aren't projected on, so their neighbours' counts and shares take in part of that weight.", "The d shell of Y is wide enough to take in part of the neighbours' states, so its weight in the filled states and at the Fermi level can be too high.", "These states are calculated without spin–orbit coupling, which would split Hf 5d."], "structure": {"cell": {"a": 7.718, "c": 3.465}, "sites": [["Y", "2a", 0, 0, 0], ["Hf", "4h", 0.1766, 0.6766, 0.5], ["Ga", "4g", 0.3803, 0.8803, 0]], "relaxed_in": "r²SCAN", "starting_structure": "a guess, made by putting other elements into a known structure and scaling its cell"}, "values": {"filled_shells": {"Y 4d": {"electrons_per_atom": 2.1, "centre_eV": -1.43, "lower_mark_eV": -4.9, "upper_mark_eV": -0.2}, "Hf 5d": {"electrons_per_atom": 3.0, "centre_eV": -1.56, "lower_mark_eV": -5.2, "upper_mark_eV": -0.2}, "Ga 4s": {"electrons_per_atom": 1.1, "centre_eV": -6.64, "lower_mark_eV": -8.7, "upper_mark_eV": -3.3}, "Ga 4p": {"electrons_per_atom": 2.4, "centre_eV": -2.43, "lower_mark_eV": -5.9, "upper_mark_eV": -0.7}}, "states_at_the_fermi_level_per_eV_per_atom": 0.74, "mean_states_per_eV_per_atom_in_ranges_from_the_fermi_level": {"−1.5 to 0 eV": 0.87, "−0.3 to 0 eV": 0.93, "0 to 0.3 eV": 0.78, "0 to 1.5 eV": 0.6}, "shares_at_the_fermi_level_percent": {"Hf 5d": 56, "Y 4d": 27, "Ga 4p": 11, "Ga 4s": 1, "the rest": 5}, "states_at_the_fermi_level_per_eV_per_atom_of_its_element": {"Y 4d": 1.0, "Hf 5d": 1.03, "Ga 4s": 0.014, "Ga 4p": 0.21}}, "ground_state": {"method": "r²SCAN", "program": "our DFT code", "energy_above_hull_meV_per_atom": 169, "magnetic_order": "none"}, "notes_on_the_results": {"notes": ["Within 1.5 eV of the Fermi level the density of states, per eV and atom and averaged over about 0.1 eV, is highest (1.08) at −0.30 eV. It stays above half of that from −2.68 to +0.83 eV, which reaches beyond those 1.5 eV. Within 1.5 eV of the Fermi level it is lowest (0.36) at +1.35 eV."]}, "run_times": {"this_property": ["Our DFT code, r²SCAN single point with density of states (10 atoms, 250 k-points, 1,539-point k-mesh for the density of states): 24 s on 16 vCPUs (AMD EPYC)."]}}